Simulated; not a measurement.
{"series": "Thermal ALD on tetragonal MoSi₂(112) with SiCl4 and then H2", "what_changes": "the metal's precursor", "about": "These values are gathered from the members' own records, and the series may have further members that aren't given here. A pair of members is compared in the methods that have both. The methods disagree on it if two put it in opposite orders, each by more than any stated margin, and it's otherwise too close to tell if one is within that margin. Signs are counted likewise. A percentage is null where the mean size is within the margin. Agreement between methods doesn't show that they're right.", "quantities": [{"quantity": "the lowest temperature at which the precursor by itself goes on depositing its metal, or a carbide, nitride, oxide or phosphide of it, in K", "methods_and_checks": ["Our own mean-field simulations of thermal ALD on one face of the film, every 25 °C from 50 to 650 °C, with rate constants from plane-wave DFT: rev-vdW-DF2's structures and vibrations, and each functional's single points. Doses are 10 Pa of the precursor for 2 s and 100 Pa of each co-reactant for 10 s. optB88-vdW is close kin to rev-vdW-DF2, and RPBE has no dispersion, which can give a molecule a false barrier to landing. The model has only the film's own surface and buries free carbon only where a quantity says so, so it can miss the decomposition that ends a real window. It assumes that by-products never return, so that an uphill cycle can run, that a dose of Si or B limits itself, and that just one layer of a compound film can react in a cycle, and mixes freely. It also assumes that H and a co-reactant's own species don't crowd the precursor's, though in DFT's layers they do. Many windows rest on that, so a note gives rev-vdW-DF2's value with shared crowding where it differs. Each cycle has its own list of steps, whose choice can change a carbon-bearing precursor's growth hundreds of times, and decide whether there is any. A full layer can jam, since a step's products need their whole size in it, which can give a false lack of growth. Growth can be very sensitive to those sizes: making one residue 7% smaller cut one cycle's a hundredfold, and giving fragments that differ only in H their own sizes, in place of one, moved some onsets by over 200 K, in several functionals alike. Growth counts as the film's where it's near its composition, the precursor doesn't go on depositing with its residues, and no one foreign solid stays favoured, with over one atom a nm² of its foreign elements on the face, through all the doses (in unlimited growth, the precursor's) of the last cycle, or of most of the last ones where they swing. One usually is after some dose, so a real film may be impure. Growth doesn't count as self-limited where a longer dose of the precursor, or of a co-reactant with Al or Zn, was found to raise the deposit steeply, to several layers. All four functionals put every checked deposition from a halide, a carbonyl or RuO4 too far uphill, by about half of its enthalpy's mean size, so a lack of growth, or etching, may be false even where they agree. This model missed our pass mark against published processes (70% of each outcome right, and temperatures within 50 K, better than guessing their median and 75% in order). So did an earlier version, whose cases guided its changes. It ran at its own doses, on flat faces, and is fitted to no case, but wasn't built blind to any. Growth counted, self-limited or not, at any temperature that the paper tried, unless one foreign solid stayed favoured. The figures are rev-vdW-DF2's. Its new cases are too few for a pass. Of 6 processes that grew the metal, it grew it in 3, but all of those are just old cases with one more dose. In 6 that grew an oxide or a nitride, it grew no metal, but nothing else either. For 7 precursors, its temperatures of decomposition were a mean 219 K from the published ones (42% of the absolute temperature; +162 K with its sign), or 120 K (23%; +40 K) if their carbon can become graphite, against 85 K for guessing their median. Many of the published ones are only upper bounds, and one is disputed. On the old cases, which are no test of the changes, it grew the metal in 19 of the 24 that did (RPBE in 4, and rev-vdW-DF2 in 2 if every adsorbate crowds every other), and wrongly in 3 of the 11 that didn't. It was off by 78 K (16%; +58 K) in 18 lowest reported temperatures of growth, against 47 K for guessing, and by 267 K (50%; +255 K) in 8 of decomposition, or 126 K (24%; +37 K) with graphite, against 86 K. Temperatures outside 50 to 650 °C count as those ends, and without graphite 9 of the 15 precursors didn't decompose below 650 °C. Most of the processes that grew the metal burn the ligands of Ru, Rh or Ir, and none confirms the model's growth from a chloride, or of a silicide or an aluminide. The model also missed our pass mark on published processes for Co, Cu, Ni, Pt, W and four nitrides, with no silicide or aluminide among them. They were listed beforehand, but the model was then changed after runs on closely related cycles, and a few weren't calculated. In rev-vdW-DF2 it grew the metal in 13 of 15 that did (7 if every adsorbate crowds every other, and 4 in RPBE), though two of those were only a Cu precursor's own decomposition. The count stayed at 13 until more of nitrogen's steps were added, which made it 14, but that came after these results had been seen, so the gain is no test. It grew the metal in just 2 of 12 more that had been set aside as poorer tests. It grew a conducting nitride in 2 of 10 that did, and only from 450 °C. Of 28 that gave an oxide, another nitride or nothing, it wrongly grew the conductor in 11 (4 with that crowding), and nothing in 14. With O₂ or O₃ as the only co-reactant, all 12 processes of Co, Cu, Ni and W really gave oxides, but it gave the metal in 7. It was off by a mean 122 K (23% of the absolute temperature; +89 K with its sign) in 11 lowest reported temperatures of growth, most of all on the nitrides, against 79 K for guessing their median. In 11 temperatures of decomposition, many only bounds and none on Cu or Ni, it was off by 264 K (51%; +264 K), or 135 K (26%; +84 K) with graphite, against 66 K. Those figures count as 650 °C the 2 that didn't grow below that, and the 7 that didn't decompose (1 with graphite)."], "members": [{"member": "Mo((CH3)3CN)2(N(CH3)2)2", "note": "No temperature can be given in RPBE. With shared crowding, 573 K. Any metal from the precursor by itself grows at this compound face's rates, though it would soon cover the face, so such growth may be false. The precursor's carbon has no sink in the model's main runs, so any that stays shuts the face, and limits the growth by assumption. A lack of deposition by the precursor alone, or a window's upper end, is therefore no sign that it's stable. In the other limit, if its carbon can also become graphite with no barrier, which may be too easy, the precursor alone first goes on depositing at 500 °C in rev-vdW-DF2. Only bare C atoms and chains become graphite, so any other fragments can jam the face, and delay that by over 100 K. Near or below the simulated amounts of N*, DFT's layers rebuild the face or react, so their saturation is unsure, and a real face may go on reacting.", "rev-vdW-DF2": 773.0, "r²SCAN+rVV10": 523.0, "optB88-vdW": 798.0}, {"member": "Mo(C6H6)2", "note": "No temperature can be given in rev-vdW-DF2, r²SCAN+rVV10 and RPBE. Any metal from the precursor by itself grows at this compound face's rates, though it would soon cover the face, so such growth may be false. The precursor's carbon has no sink in the model's main runs, so any that stays shuts the face, and limits the growth by assumption. A lack of deposition by the precursor alone, or a window's upper end, is therefore no sign that it's stable. In the other limit, if its carbon can also become graphite with no barrier, which may be too easy, the precursor alone still stops up to 650 °C in rev-vdW-DF2. Other residues, or fragments that don't reach bare C, can still shut the face, so that is no sign of stability either.", "optB88-vdW": 923.0}, {"member": "Mo(CO)6", "note": "No temperature can be given in rev-vdW-DF2, r²SCAN+rVV10, optB88-vdW and RPBE. The precursor's carbon has no sink in the model's main runs, so any that stays shuts the face, and limits the growth by assumption. A lack of deposition by the precursor alone, or a window's upper end, is therefore no sign that it's stable. In the other limit, if its carbon can also become graphite with no barrier, which may be too easy, the precursor alone still stops up to 650 °C in rev-vdW-DF2. Other residues, or fragments that don't reach bare C, can still shut the face, so that is no sign of stability either."}, {"member": "Mo(N(CH3)2)4", "note": "No temperature can be given in RPBE. Any metal from the precursor by itself grows at this compound face's rates, though it would soon cover the face, so such growth may be false. The precursor's carbon has no sink in the model's main runs, so any that stays shuts the face, and limits the growth by assumption. A lack of deposition by the precursor alone, or a window's upper end, is therefore no sign that it's stable. In the other limit, if its carbon can also become graphite with no barrier, which may be too easy, the precursor alone first goes on depositing at 175 °C in rev-vdW-DF2. Only bare C atoms and chains become graphite, so any other fragments can jam the face, and delay that by over 100 K.", "rev-vdW-DF2": 448.0, "r²SCAN+rVV10": 498.0, "optB88-vdW": 448.0}, {"member": "Mo(PF3)6", "note": "None up to 923 K in rev-vdW-DF2, r²SCAN+rVV10, optB88-vdW and RPBE."}, {"member": "MoBr4", "note": "None up to 923 K in r²SCAN+rVV10. Any metal from the precursor by itself grows at this compound face's rates, though it would soon cover the face, so such growth may be false. MoBr3 leaves as fast as its vapour pressure in the model allows at 400 °C in r²SCAN+rVV10. That rate is an upper bound, and the pressure can be several powers of ten off, so any etching, onset or end of growth there is unsure.", "rev-vdW-DF2": 798.0, "optB88-vdW": 848.0, "RPBE": 923.0}, {"member": "MoCl4", "note": "None up to 923 K in rev-vdW-DF2, r²SCAN+rVV10, optB88-vdW and RPBE. "}, {"member": "MoCl5", "note": "None up to 923 K in rev-vdW-DF2, r²SCAN+rVV10, optB88-vdW and RPBE. Near or below the simulated amounts of Cl*, DFT's layers rebuild the face or react, so their saturation is unsure, and a real face may go on reacting."}, {"member": "MoF5", "note": "None up to 923 K in RPBE. Perhaps lower in rev-vdW-DF2 and optB88-vdW. Any metal from the precursor by itself grows at this compound face's rates, though it would soon cover the face, so such growth may be false. MoF4 leaves as fast as its vapour pressure in the model allows at 100 to 175 °C in rev-vdW-DF2; 200 to 275 °C in r²SCAN+rVV10; 150 to 275 °C in optB88-vdW. That rate is an upper bound, and the pressure can be several powers of ten off, so any etching, onset or end of growth there is unsure. Near or below the simulated amounts of F*, DFT's layers rebuild the face or react, so their saturation is unsure, and a real face may go on reacting.", "rev-vdW-DF2": 323.0, "r²SCAN+rVV10": 398.0, "optB88-vdW": 323.0}, {"member": "MoF6", "note": "None up to 923 K in rev-vdW-DF2, r²SCAN+rVV10, optB88-vdW and RPBE. Near or below the simulated amounts of F*, DFT's layers rebuild the face or react, so their saturation is unsure, and a real face may go on reacting."}, {"member": "MoH2Cp2", "note": "No temperature can be given in rev-vdW-DF2, r²SCAN+rVV10 and RPBE. Any metal from the precursor by itself grows at this compound face's rates, though it would soon cover the face, so such growth may be false. The precursor's carbon has no sink in the model's main runs, so any that stays shuts the face, and limits the growth by assumption. A lack of deposition by the precursor alone, or a window's upper end, is therefore no sign that it's stable. In the other limit, if its carbon can also become graphite with no barrier, which may be too easy, the precursor alone still stops up to 650 °C in rev-vdW-DF2. Other residues, or fragments that don't reach bare C, can still shut the face, so that is no sign of stability either.", "optB88-vdW": 898.0}, {"member": "MoI4", "note": "Any metal from the precursor by itself grows at this compound face's rates, though it would soon cover the face, so such growth may be false. MoI3 leaves as fast as its vapour pressure in the model allows at 425 °C in r²SCAN+rVV10. That rate is an upper bound, and the pressure can be several powers of ten off, so any etching, onset or end of growth there is unsure. In rev-vdW-DF2 MoI4's dose is over 10,000 times its vapour pressure at 50 to 75 °C, so it would probably just condense there. The model doesn't let it, so any growth there may be false.", "rev-vdW-DF2": 573.0, "r²SCAN+rVV10": 598.0, "optB88-vdW": 598.0, "RPBE": 573.0}, {"member": "MoO2Br2", "note": "None up to 923 K in rev-vdW-DF2, r²SCAN+rVV10, optB88-vdW and RPBE. SiO leaves as fast as its vapour pressure in the model allows at 550 °C in rev-vdW-DF2; 450 °C in RPBE. That rate is an upper bound, and the pressure can be several powers of ten off, so any etching, onset or end of growth there is unsure. Near or below the simulated amounts of O*, DFT's layers rebuild the face or react, so their saturation is unsure, and a real face may go on reacting."}, {"member": "MoO2Cl2", "note": "None up to 923 K in rev-vdW-DF2, r²SCAN+rVV10, optB88-vdW and RPBE. SiO leaves as fast as its vapour pressure in the model allows at 550 °C in rev-vdW-DF2. That rate is an upper bound, and the pressure can be several powers of ten off, so any etching, onset or end of growth there is unsure. Near or below the simulated amounts of O*, DFT's layers rebuild the face or react, so their saturation is unsure, and a real face may go on reacting."}, {"member": "MoOCl4", "note": "None up to 923 K in rev-vdW-DF2, r²SCAN+rVV10, optB88-vdW and RPBE. Near or below the simulated amounts of Cl* and O*, DFT's layers rebuild the face or react, so their saturation is unsure, and a real face may go on reacting."}], "agreement": {"margin": 25.0, "all methods but RPBE": {"on_each_member's_sign": {"agree": 5, "disagree": 0}, "on_each_pair's_order": {"agree": 7, "disagree": 1, "too_close_to_tell": 2}}, "all methods": {"on_each_member's_sign": {"agree": 5, "disagree": 0}, "on_each_pair's_order": {"agree": 7, "disagree": 1, "too_close_to_tell": 2}}, "rev-vdW-DF2 against optB88-vdW": {"on_each_member's_sign": {"agree": 5, "disagree": 0}, "on_each_pair's_order": {"agree": 9, "disagree": 0, "too_close_to_tell": 1}, "mean_difference": -20.0, "mean_absolute_difference_as_percent_of_the_mean_size": 3.3, "mean_absolute_difference_in_changes_between_members_as_percent_of_their_mean_size": 8.9}, "r²SCAN+rVV10 against optB88-vdW": {"on_each_member's_sign": {"agree": 4, "disagree": 0}, "on_each_pair's_order": {"agree": 4, "disagree": 1, "too_close_to_tell": 1}, "mean_difference": -37.5, "mean_absolute_difference_as_percent_of_the_mean_size": 18.5, "mean_absolute_difference_in_changes_between_members_as_percent_of_their_mean_size": 69.8}, "RPBE against optB88-vdW": {"on_each_member's_sign": {"agree": 2, "disagree": 0}, "on_each_pair's_order": {"agree": 1, "disagree": 0}, "mean_difference": 25.0, "mean_absolute_difference_as_percent_of_the_mean_size": 6.9, "mean_absolute_difference_in_changes_between_members_as_percent_of_their_mean_size": 40.0}}}, {"quantity": "the lowest temperature at which one dose of the precursor by itself leaves a C atom a nm² in broken ligands, in K", "methods_and_checks": ["Our own mean-field simulations of thermal ALD on one face of the film, every 25 °C from 50 to 650 °C, with rate constants from plane-wave DFT: rev-vdW-DF2's structures and vibrations, and each functional's single points. Doses are 10 Pa of the precursor for 2 s and 100 Pa of each co-reactant for 10 s. optB88-vdW is close kin to rev-vdW-DF2, and RPBE has no dispersion, which can give a molecule a false barrier to landing. The model has only the film's own surface and buries free carbon only where a quantity says so, so it can miss the decomposition that ends a real window. It assumes that by-products never return, so that an uphill cycle can run, that a dose of Si or B limits itself, and that just one layer of a compound film can react in a cycle, and mixes freely. It also assumes that H and a co-reactant's own species don't crowd the precursor's, though in DFT's layers they do. Many windows rest on that, so a note gives rev-vdW-DF2's value with shared crowding where it differs. Each cycle has its own list of steps, whose choice can change a carbon-bearing precursor's growth hundreds of times, and decide whether there is any. A full layer can jam, since a step's products need their whole size in it, which can give a false lack of growth. Growth can be very sensitive to those sizes: making one residue 7% smaller cut one cycle's a hundredfold, and giving fragments that differ only in H their own sizes, in place of one, moved some onsets by over 200 K, in several functionals alike. Growth counts as the film's where it's near its composition, the precursor doesn't go on depositing with its residues, and no one foreign solid stays favoured, with over one atom a nm² of its foreign elements on the face, through all the doses (in unlimited growth, the precursor's) of the last cycle, or of most of the last ones where they swing. One usually is after some dose, so a real film may be impure. Growth doesn't count as self-limited where a longer dose of the precursor, or of a co-reactant with Al or Zn, was found to raise the deposit steeply, to several layers. All four functionals put every checked deposition from a halide, a carbonyl or RuO4 too far uphill, by about half of its enthalpy's mean size, so a lack of growth, or etching, may be false even where they agree. This model missed our pass mark against published processes (70% of each outcome right, and temperatures within 50 K, better than guessing their median and 75% in order). So did an earlier version, whose cases guided its changes. It ran at its own doses, on flat faces, and is fitted to no case, but wasn't built blind to any. Growth counted, self-limited or not, at any temperature that the paper tried, unless one foreign solid stayed favoured. The figures are rev-vdW-DF2's. Its new cases are too few for a pass. Of 6 processes that grew the metal, it grew it in 3, but all of those are just old cases with one more dose. In 6 that grew an oxide or a nitride, it grew no metal, but nothing else either. For 7 precursors, its temperatures of decomposition were a mean 219 K from the published ones (42% of the absolute temperature; +162 K with its sign), or 120 K (23%; +40 K) if their carbon can become graphite, against 85 K for guessing their median. Many of the published ones are only upper bounds, and one is disputed. On the old cases, which are no test of the changes, it grew the metal in 19 of the 24 that did (RPBE in 4, and rev-vdW-DF2 in 2 if every adsorbate crowds every other), and wrongly in 3 of the 11 that didn't. It was off by 78 K (16%; +58 K) in 18 lowest reported temperatures of growth, against 47 K for guessing, and by 267 K (50%; +255 K) in 8 of decomposition, or 126 K (24%; +37 K) with graphite, against 86 K. Temperatures outside 50 to 650 °C count as those ends, and without graphite 9 of the 15 precursors didn't decompose below 650 °C. Most of the processes that grew the metal burn the ligands of Ru, Rh or Ir, and none confirms the model's growth from a chloride, or of a silicide or an aluminide. The model also missed our pass mark on published processes for Co, Cu, Ni, Pt, W and four nitrides, with no silicide or aluminide among them. They were listed beforehand, but the model was then changed after runs on closely related cycles, and a few weren't calculated. In rev-vdW-DF2 it grew the metal in 13 of 15 that did (7 if every adsorbate crowds every other, and 4 in RPBE), though two of those were only a Cu precursor's own decomposition. The count stayed at 13 until more of nitrogen's steps were added, which made it 14, but that came after these results had been seen, so the gain is no test. It grew the metal in just 2 of 12 more that had been set aside as poorer tests. It grew a conducting nitride in 2 of 10 that did, and only from 450 °C. Of 28 that gave an oxide, another nitride or nothing, it wrongly grew the conductor in 11 (4 with that crowding), and nothing in 14. With O₂ or O₃ as the only co-reactant, all 12 processes of Co, Cu, Ni and W really gave oxides, but it gave the metal in 7. It was off by a mean 122 K (23% of the absolute temperature; +89 K with its sign) in 11 lowest reported temperatures of growth, most of all on the nitrides, against 79 K for guessing their median. In 11 temperatures of decomposition, many only bounds and none on Cu or Ni, it was off by 264 K (51%; +264 K), or 135 K (26%; +84 K) with graphite, against 66 K. Those figures count as 650 °C the 2 that didn't grow below that, and the 7 that didn't decompose (1 with graphite)."], "members": [{"member": "Mo((CH3)3CN)2(N(CH3)2)2", "note": "None up to 923 K in rev-vdW-DF2, r²SCAN+rVV10, optB88-vdW and RPBE. Any metal from the precursor by itself grows at this compound face's rates, though it would soon cover the face, so such growth may be false. The precursor's carbon has no sink in the model's main runs, so any that stays shuts the face, and limits the growth by assumption. A lack of deposition by the precursor alone, or a window's upper end, is therefore no sign that it's stable. In the other limit, if its carbon can also become graphite with no barrier, which may be too easy, the precursor alone first goes on depositing at 500 °C in rev-vdW-DF2. Only bare C atoms and chains become graphite, so any other fragments can jam the face, and delay that by over 100 K. Near or below the simulated amounts of N*, DFT's layers rebuild the face or react, so their saturation is unsure, and a real face may go on reacting."}, {"member": "Mo(C6H6)2", "note": "None up to 923 K in RPBE. Perhaps lower in rev-vdW-DF2, r²SCAN+rVV10 and optB88-vdW. Any metal from the precursor by itself grows at this compound face's rates, though it would soon cover the face, so such growth may be false. The precursor's carbon has no sink in the model's main runs, so any that stays shuts the face, and limits the growth by assumption. A lack of deposition by the precursor alone, or a window's upper end, is therefore no sign that it's stable. In the other limit, if its carbon can also become graphite with no barrier, which may be too easy, the precursor alone still stops up to 650 °C in rev-vdW-DF2. Other residues, or fragments that don't reach bare C, can still shut the face, so that is no sign of stability either.", "rev-vdW-DF2": 323.0, "r²SCAN+rVV10": 323.0, "optB88-vdW": 323.0}, {"member": "Mo(CO)6", "note": "None up to 923 K in rev-vdW-DF2, r²SCAN+rVV10, optB88-vdW and RPBE. The precursor's carbon has no sink in the model's main runs, so any that stays shuts the face, and limits the growth by assumption. A lack of deposition by the precursor alone, or a window's upper end, is therefore no sign that it's stable. In the other limit, if its carbon can also become graphite with no barrier, which may be too easy, the precursor alone still stops up to 650 °C in rev-vdW-DF2. Other residues, or fragments that don't reach bare C, can still shut the face, so that is no sign of stability either."}, {"member": "Mo(N(CH3)2)4", "note": "None up to 923 K in RPBE. Perhaps lower in rev-vdW-DF2, r²SCAN+rVV10 and optB88-vdW. With shared crowding, none. Any metal from the precursor by itself grows at this compound face's rates, though it would soon cover the face, so such growth may be false. The precursor's carbon has no sink in the model's main runs, so any that stays shuts the face, and limits the growth by assumption. A lack of deposition by the precursor alone, or a window's upper end, is therefore no sign that it's stable. In the other limit, if its carbon can also become graphite with no barrier, which may be too easy, the precursor alone first goes on depositing at 175 °C in rev-vdW-DF2. Only bare C atoms and chains become graphite, so any other fragments can jam the face, and delay that by over 100 K.", "rev-vdW-DF2": 323.0, "r²SCAN+rVV10": 323.0, "optB88-vdW": 323.0}, {"member": "MoH2Cp2", "note": "None up to 923 K in RPBE. Perhaps lower in rev-vdW-DF2, r²SCAN+rVV10 and optB88-vdW. With shared crowding, 673 K. Any metal from the precursor by itself grows at this compound face's rates, though it would soon cover the face, so such growth may be false. The precursor's carbon has no sink in the model's main runs, so any that stays shuts the face, and limits the growth by assumption. A lack of deposition by the precursor alone, or a window's upper end, is therefore no sign that it's stable. In the other limit, if its carbon can also become graphite with no barrier, which may be too easy, the precursor alone still stops up to 650 °C in rev-vdW-DF2. Other residues, or fragments that don't reach bare C, can still shut the face, so that is no sign of stability either.", "rev-vdW-DF2": 323.0, "r²SCAN+rVV10": 323.0, "optB88-vdW": 323.0}], "agreement": {"margin": 25.0, "all methods": {"on_each_member's_sign": {"agree": 3, "disagree": 0}, "on_each_pair's_order": {"agree": 0, "disagree": 0, "too_close_to_tell": 3}}, "r²SCAN+rVV10 against rev-vdW-DF2": {"on_each_member's_sign": {"agree": 3, "disagree": 0}, "on_each_pair's_order": {"agree": 0, "disagree": 0, "too_close_to_tell": 3}, "mean_difference": 0.0, "mean_absolute_difference_as_percent_of_the_mean_size": 0.0, "mean_absolute_difference_in_changes_between_members_as_percent_of_their_mean_size": null}, "optB88-vdW against rev-vdW-DF2": {"on_each_member's_sign": {"agree": 3, "disagree": 0}, "on_each_pair's_order": {"agree": 0, "disagree": 0, "too_close_to_tell": 3}, "mean_difference": 0.0, "mean_absolute_difference_as_percent_of_the_mean_size": 0.0, "mean_absolute_difference_in_changes_between_members_as_percent_of_their_mean_size": null}}}, {"quantity": "the lowest temperature at which the precursor by itself goes on depositing if its carbon can also become graphite with no barrier, in K", "methods_and_checks": ["Our own mean-field simulations of thermal ALD on one face of the film, every 25 °C from 50 to 650 °C, with rate constants from plane-wave DFT: rev-vdW-DF2's structures and vibrations, and each functional's single points. Doses are 10 Pa of the precursor for 2 s and 100 Pa of each co-reactant for 10 s. optB88-vdW is close kin to rev-vdW-DF2, and RPBE has no dispersion, which can give a molecule a false barrier to landing. The model has only the film's own surface and buries free carbon only where a quantity says so, so it can miss the decomposition that ends a real window. It assumes that by-products never return, so that an uphill cycle can run, that a dose of Si or B limits itself, and that just one layer of a compound film can react in a cycle, and mixes freely. It also assumes that H and a co-reactant's own species don't crowd the precursor's, though in DFT's layers they do. Many windows rest on that, so a note gives rev-vdW-DF2's value with shared crowding where it differs. Each cycle has its own list of steps, whose choice can change a carbon-bearing precursor's growth hundreds of times, and decide whether there is any. A full layer can jam, since a step's products need their whole size in it, which can give a false lack of growth. Growth can be very sensitive to those sizes: making one residue 7% smaller cut one cycle's a hundredfold, and giving fragments that differ only in H their own sizes, in place of one, moved some onsets by over 200 K, in several functionals alike. Growth counts as the film's where it's near its composition, the precursor doesn't go on depositing with its residues, and no one foreign solid stays favoured, with over one atom a nm² of its foreign elements on the face, through all the doses (in unlimited growth, the precursor's) of the last cycle, or of most of the last ones where they swing. One usually is after some dose, so a real film may be impure. Growth doesn't count as self-limited where a longer dose of the precursor, or of a co-reactant with Al or Zn, was found to raise the deposit steeply, to several layers. All four functionals put every checked deposition from a halide, a carbonyl or RuO4 too far uphill, by about half of its enthalpy's mean size, so a lack of growth, or etching, may be false even where they agree. This model missed our pass mark against published processes (70% of each outcome right, and temperatures within 50 K, better than guessing their median and 75% in order). So did an earlier version, whose cases guided its changes. It ran at its own doses, on flat faces, and is fitted to no case, but wasn't built blind to any. Growth counted, self-limited or not, at any temperature that the paper tried, unless one foreign solid stayed favoured. The figures are rev-vdW-DF2's. Its new cases are too few for a pass. Of 6 processes that grew the metal, it grew it in 3, but all of those are just old cases with one more dose. In 6 that grew an oxide or a nitride, it grew no metal, but nothing else either. For 7 precursors, its temperatures of decomposition were a mean 219 K from the published ones (42% of the absolute temperature; +162 K with its sign), or 120 K (23%; +40 K) if their carbon can become graphite, against 85 K for guessing their median. Many of the published ones are only upper bounds, and one is disputed. On the old cases, which are no test of the changes, it grew the metal in 19 of the 24 that did (RPBE in 4, and rev-vdW-DF2 in 2 if every adsorbate crowds every other), and wrongly in 3 of the 11 that didn't. It was off by 78 K (16%; +58 K) in 18 lowest reported temperatures of growth, against 47 K for guessing, and by 267 K (50%; +255 K) in 8 of decomposition, or 126 K (24%; +37 K) with graphite, against 86 K. Temperatures outside 50 to 650 °C count as those ends, and without graphite 9 of the 15 precursors didn't decompose below 650 °C. Most of the processes that grew the metal burn the ligands of Ru, Rh or Ir, and none confirms the model's growth from a chloride, or of a silicide or an aluminide. The model also missed our pass mark on published processes for Co, Cu, Ni, Pt, W and four nitrides, with no silicide or aluminide among them. They were listed beforehand, but the model was then changed after runs on closely related cycles, and a few weren't calculated. In rev-vdW-DF2 it grew the metal in 13 of 15 that did (7 if every adsorbate crowds every other, and 4 in RPBE), though two of those were only a Cu precursor's own decomposition. The count stayed at 13 until more of nitrogen's steps were added, which made it 14, but that came after these results had been seen, so the gain is no test. It grew the metal in just 2 of 12 more that had been set aside as poorer tests. It grew a conducting nitride in 2 of 10 that did, and only from 450 °C. Of 28 that gave an oxide, another nitride or nothing, it wrongly grew the conductor in 11 (4 with that crowding), and nothing in 14. With O₂ or O₃ as the only co-reactant, all 12 processes of Co, Cu, Ni and W really gave oxides, but it gave the metal in 7. It was off by a mean 122 K (23% of the absolute temperature; +89 K with its sign) in 11 lowest reported temperatures of growth, most of all on the nitrides, against 79 K for guessing their median. In 11 temperatures of decomposition, many only bounds and none on Cu or Ni, it was off by 264 K (51%; +264 K), or 135 K (26%; +84 K) with graphite, against 66 K. Those figures count as 650 °C the 2 that didn't grow below that, and the 7 that didn't decompose (1 with graphite)."], "members": [{"member": "Mo((CH3)3CN)2(N(CH3)2)2", "note": "No temperature can be given in RPBE. With shared crowding, 573 K. Any metal from the precursor by itself grows at this compound face's rates, though it would soon cover the face, so such growth may be false. The precursor's carbon has no sink in the model's main runs, so any that stays shuts the face, and limits the growth by assumption. A lack of deposition by the precursor alone, or a window's upper end, is therefore no sign that it's stable. In the other limit, if its carbon can also become graphite with no barrier, which may be too easy, the precursor alone first goes on depositing at 500 °C in rev-vdW-DF2. Only bare C atoms and chains become graphite, so any other fragments can jam the face, and delay that by over 100 K. Near or below the simulated amounts of N*, DFT's layers rebuild the face or react, so their saturation is unsure, and a real face may go on reacting.", "rev-vdW-DF2": 773.0, "r²SCAN+rVV10": 523.0, "optB88-vdW": 798.0}, {"member": "Mo(C6H6)2", "note": "No temperature can be given in rev-vdW-DF2, r²SCAN+rVV10 and RPBE. With shared crowding, 923 K. Any metal from the precursor by itself grows at this compound face's rates, though it would soon cover the face, so such growth may be false. The precursor's carbon has no sink in the model's main runs, so any that stays shuts the face, and limits the growth by assumption. A lack of deposition by the precursor alone, or a window's upper end, is therefore no sign that it's stable. In the other limit, if its carbon can also become graphite with no barrier, which may be too easy, the precursor alone still stops up to 650 °C in rev-vdW-DF2. Other residues, or fragments that don't reach bare C, can still shut the face, so that is no sign of stability either.", "optB88-vdW": 923.0}, {"member": "Mo(CO)6", "note": "No temperature can be given in rev-vdW-DF2, r²SCAN+rVV10, optB88-vdW and RPBE. The precursor's carbon has no sink in the model's main runs, so any that stays shuts the face, and limits the growth by assumption. A lack of deposition by the precursor alone, or a window's upper end, is therefore no sign that it's stable. In the other limit, if its carbon can also become graphite with no barrier, which may be too easy, the precursor alone still stops up to 650 °C in rev-vdW-DF2. Other residues, or fragments that don't reach bare C, can still shut the face, so that is no sign of stability either."}, {"member": "Mo(N(CH3)2)4", "note": "No temperature can be given in RPBE. Any metal from the precursor by itself grows at this compound face's rates, though it would soon cover the face, so such growth may be false. The precursor's carbon has no sink in the model's main runs, so any that stays shuts the face, and limits the growth by assumption. A lack of deposition by the precursor alone, or a window's upper end, is therefore no sign that it's stable. In the other limit, if its carbon can also become graphite with no barrier, which may be too easy, the precursor alone first goes on depositing at 175 °C in rev-vdW-DF2. Only bare C atoms and chains become graphite, so any other fragments can jam the face, and delay that by over 100 K.", "rev-vdW-DF2": 448.0, "r²SCAN+rVV10": 498.0, "optB88-vdW": 448.0}, {"member": "MoH2Cp2", "note": "No temperature can be given in rev-vdW-DF2, r²SCAN+rVV10, optB88-vdW and RPBE. Any metal from the precursor by itself grows at this compound face's rates, though it would soon cover the face, so such growth may be false. The precursor's carbon has no sink in the model's main runs, so any that stays shuts the face, and limits the growth by assumption. A lack of deposition by the precursor alone, or a window's upper end, is therefore no sign that it's stable. In the other limit, if its carbon can also become graphite with no barrier, which may be too easy, the precursor alone still stops up to 650 °C in rev-vdW-DF2. Other residues, or fragments that don't reach bare C, can still shut the face, so that is no sign of stability either."}], "agreement": {"margin": 25.0, "all methods": {"on_each_member's_sign": {"agree": 2, "disagree": 0}, "on_each_pair's_order": {"agree": 0, "disagree": 0, "too_close_to_tell": 1}}, "rev-vdW-DF2 against optB88-vdW": {"on_each_member's_sign": {"agree": 2, "disagree": 0}, "on_each_pair's_order": {"agree": 1, "disagree": 0}, "mean_difference": -12.5, "mean_absolute_difference_as_percent_of_the_mean_size": 2.0, "mean_absolute_difference_in_changes_between_members_as_percent_of_their_mean_size": 7.1}, "r²SCAN+rVV10 against optB88-vdW": {"on_each_member's_sign": {"agree": 2, "disagree": 0}, "on_each_pair's_order": {"agree": 0, "disagree": 0, "too_close_to_tell": 1}, "mean_difference": -112.0, "mean_absolute_difference_as_percent_of_the_mean_size": 26.1, "mean_absolute_difference_in_changes_between_members_as_percent_of_their_mean_size": 92.9}}}, {"quantity": "the width of the film's window of self-limited growth up to 400 °C, in K (25 for each temperature in it)", "methods_and_checks": ["Our own mean-field simulations of thermal ALD on one face of the film, every 25 °C from 50 to 650 °C, with rate constants from plane-wave DFT: rev-vdW-DF2's structures and vibrations, and each functional's single points. Doses are 10 Pa of the precursor for 2 s and 100 Pa of each co-reactant for 10 s. optB88-vdW is close kin to rev-vdW-DF2, and RPBE has no dispersion, which can give a molecule a false barrier to landing. The model has only the film's own surface and buries free carbon only where a quantity says so, so it can miss the decomposition that ends a real window. It assumes that by-products never return, so that an uphill cycle can run, that a dose of Si or B limits itself, and that just one layer of a compound film can react in a cycle, and mixes freely. It also assumes that H and a co-reactant's own species don't crowd the precursor's, though in DFT's layers they do. Many windows rest on that, so a note gives rev-vdW-DF2's value with shared crowding where it differs. Each cycle has its own list of steps, whose choice can change a carbon-bearing precursor's growth hundreds of times, and decide whether there is any. A full layer can jam, since a step's products need their whole size in it, which can give a false lack of growth. Growth can be very sensitive to those sizes: making one residue 7% smaller cut one cycle's a hundredfold, and giving fragments that differ only in H their own sizes, in place of one, moved some onsets by over 200 K, in several functionals alike. Growth counts as the film's where it's near its composition, the precursor doesn't go on depositing with its residues, and no one foreign solid stays favoured, with over one atom a nm² of its foreign elements on the face, through all the doses (in unlimited growth, the precursor's) of the last cycle, or of most of the last ones where they swing. One usually is after some dose, so a real film may be impure. Growth doesn't count as self-limited where a longer dose of the precursor, or of a co-reactant with Al or Zn, was found to raise the deposit steeply, to several layers. All four functionals put every checked deposition from a halide, a carbonyl or RuO4 too far uphill, by about half of its enthalpy's mean size, so a lack of growth, or etching, may be false even where they agree. This model missed our pass mark against published processes (70% of each outcome right, and temperatures within 50 K, better than guessing their median and 75% in order). So did an earlier version, whose cases guided its changes. It ran at its own doses, on flat faces, and is fitted to no case, but wasn't built blind to any. Growth counted, self-limited or not, at any temperature that the paper tried, unless one foreign solid stayed favoured. The figures are rev-vdW-DF2's. Its new cases are too few for a pass. Of 6 processes that grew the metal, it grew it in 3, but all of those are just old cases with one more dose. In 6 that grew an oxide or a nitride, it grew no metal, but nothing else either. For 7 precursors, its temperatures of decomposition were a mean 219 K from the published ones (42% of the absolute temperature; +162 K with its sign), or 120 K (23%; +40 K) if their carbon can become graphite, against 85 K for guessing their median. Many of the published ones are only upper bounds, and one is disputed. On the old cases, which are no test of the changes, it grew the metal in 19 of the 24 that did (RPBE in 4, and rev-vdW-DF2 in 2 if every adsorbate crowds every other), and wrongly in 3 of the 11 that didn't. It was off by 78 K (16%; +58 K) in 18 lowest reported temperatures of growth, against 47 K for guessing, and by 267 K (50%; +255 K) in 8 of decomposition, or 126 K (24%; +37 K) with graphite, against 86 K. Temperatures outside 50 to 650 °C count as those ends, and without graphite 9 of the 15 precursors didn't decompose below 650 °C. Most of the processes that grew the metal burn the ligands of Ru, Rh or Ir, and none confirms the model's growth from a chloride, or of a silicide or an aluminide. The model also missed our pass mark on published processes for Co, Cu, Ni, Pt, W and four nitrides, with no silicide or aluminide among them. They were listed beforehand, but the model was then changed after runs on closely related cycles, and a few weren't calculated. In rev-vdW-DF2 it grew the metal in 13 of 15 that did (7 if every adsorbate crowds every other, and 4 in RPBE), though two of those were only a Cu precursor's own decomposition. The count stayed at 13 until more of nitrogen's steps were added, which made it 14, but that came after these results had been seen, so the gain is no test. It grew the metal in just 2 of 12 more that had been set aside as poorer tests. It grew a conducting nitride in 2 of 10 that did, and only from 450 °C. Of 28 that gave an oxide, another nitride or nothing, it wrongly grew the conductor in 11 (4 with that crowding), and nothing in 14. With O₂ or O₃ as the only co-reactant, all 12 processes of Co, Cu, Ni and W really gave oxides, but it gave the metal in 7. It was off by a mean 122 K (23% of the absolute temperature; +89 K with its sign) in 11 lowest reported temperatures of growth, most of all on the nitrides, against 79 K for guessing their median. In 11 temperatures of decomposition, many only bounds and none on Cu or Ni, it was off by 264 K (51%; +264 K), or 135 K (26%; +84 K) with graphite, against 66 K. Those figures count as 650 °C the 2 that didn't grow below that, and the 7 that didn't decompose (1 with graphite)."], "members": [{"member": "Mo((CH3)3CN)2(N(CH3)2)2", "note": "Any metal from the precursor by itself grows at this compound face's rates, though it would soon cover the face, so such growth may be false. The precursor's carbon has no sink in the model's main runs, so any that stays shuts the face, and limits the growth by assumption. A lack of deposition by the precursor alone, or a window's upper end, is therefore no sign that it's stable. In the other limit, if its carbon can also become graphite with no barrier, which may be too easy, the precursor alone first goes on depositing at 500 °C in rev-vdW-DF2. Only bare C atoms and chains become graphite, so any other fragments can jam the face, and delay that by over 100 K. Near or below the simulated amounts of N*, DFT's layers rebuild the face or react, so their saturation is unsure, and a real face may go on reacting.", "rev-vdW-DF2": 0.0, "r²SCAN+rVV10": 0.0, "optB88-vdW": 0.0, "RPBE": 0.0}, {"member": "Mo(C6H6)2", "note": "Any metal from the precursor by itself grows at this compound face's rates, though it would soon cover the face, so such growth may be false. The precursor's carbon has no sink in the model's main runs, so any that stays shuts the face, and limits the growth by assumption. A lack of deposition by the precursor alone, or a window's upper end, is therefore no sign that it's stable. In the other limit, if its carbon can also become graphite with no barrier, which may be too easy, the precursor alone still stops up to 650 °C in rev-vdW-DF2. Other residues, or fragments that don't reach bare C, can still shut the face, so that is no sign of stability either. ", "rev-vdW-DF2": 0.0, "r²SCAN+rVV10": 0.0, "optB88-vdW": 0.0, "RPBE": 0.0}, {"member": "Mo(CO)6", "note": "The precursor's carbon has no sink in the model's main runs, so any that stays shuts the face, and limits the growth by assumption. A lack of deposition by the precursor alone, or a window's upper end, is therefore no sign that it's stable. In the other limit, if its carbon can also become graphite with no barrier, which may be too easy, the precursor alone still stops up to 650 °C in rev-vdW-DF2. Other residues, or fragments that don't reach bare C, can still shut the face, so that is no sign of stability either.", "rev-vdW-DF2": 0.0, "r²SCAN+rVV10": 0.0, "optB88-vdW": 0.0, "RPBE": 0.0}, {"member": "Mo(N(CH3)2)4", "note": "Any metal from the precursor by itself grows at this compound face's rates, though it would soon cover the face, so such growth may be false. The precursor's carbon has no sink in the model's main runs, so any that stays shuts the face, and limits the growth by assumption. A lack of deposition by the precursor alone, or a window's upper end, is therefore no sign that it's stable. In the other limit, if its carbon can also become graphite with no barrier, which may be too easy, the precursor alone first goes on depositing at 175 °C in rev-vdW-DF2. Only bare C atoms and chains become graphite, so any other fragments can jam the face, and delay that by over 100 K.", "rev-vdW-DF2": 0.0, "r²SCAN+rVV10": 0.0, "optB88-vdW": 0.0, "RPBE": 0.0}, {"member": "Mo(PF3)6", "note": "Near or below the simulated amounts of Si*, DFT's layers rebuild the face or react, so their saturation is unsure, and a real face may go on reacting.", "rev-vdW-DF2": 0.0, "r²SCAN+rVV10": 0.0, "optB88-vdW": 0.0, "RPBE": 0.0}, {"member": "MoBr4", "note": "Any metal from the precursor by itself grows at this compound face's rates, though it would soon cover the face, so such growth may be false. MoBr3 leaves as fast as its vapour pressure in the model allows at 400 °C in r²SCAN+rVV10. That rate is an upper bound, and the pressure can be several powers of ten off, so any etching, onset or end of growth there is unsure.", "rev-vdW-DF2": 0.0, "r²SCAN+rVV10": 0.0, "optB88-vdW": 0.0, "RPBE": 0.0}, {"member": "MoCl4", "note": "Up to 400 °C the film is etched as MoCl3 in only some functionals (375 to 400 °C in RPBE), so that may be their error. At 375 °C that gas's vapour pressure is about 1e-4 Pa in rev-vdW-DF2, 1e-5 Pa in r²SCAN+rVV10, 1e-5 Pa in optB88-vdW and 1e8 Pa in RPBE.", "rev-vdW-DF2": 0.0, "r²SCAN+rVV10": 0.0, "optB88-vdW": 0.0, "RPBE": 0.0}, {"member": "MoCl5", "note": "In rev-vdW-DF2 at 200 to 400 °C a dose converts or removes nearly all of the main solid in the one layer within reach, so with a deeper reach it might go on. Near or below the simulated amounts of Cl*, DFT's layers rebuild the face or react, so their saturation is unsure, and a real face may go on reacting.", "rev-vdW-DF2": 0.0, "r²SCAN+rVV10": 0.0, "optB88-vdW": 0.0, "RPBE": 0.0}, {"member": "MoF5", "note": "Any metal from the precursor by itself grows at this compound face's rates, though it would soon cover the face, so such growth may be false. MoF4 leaves as fast as its vapour pressure in the model allows at 100 to 175 °C in rev-vdW-DF2; 200 to 275 °C in r²SCAN+rVV10; 150 to 275 °C in optB88-vdW. That rate is an upper bound, and the pressure can be several powers of ten off, so any etching, onset or end of growth there is unsure. Growth counts as self-limited at 500 to 650 °C in r²SCAN+rVV10; 550 to 600 °C in optB88-vdW, though it's unlimited at a lower temperature. Only thresholds tell the two apart, so it may still rise in step with the dose. Near or below the simulated amounts of F*, DFT's layers rebuild the face or react, so their saturation is unsure, and a real face may go on reacting.", "rev-vdW-DF2": 0.0, "r²SCAN+rVV10": 0.0, "optB88-vdW": 0.0, "RPBE": 0.0}, {"member": "MoF6", "note": "Near or below the simulated amounts of F*, DFT's layers rebuild the face or react, so their saturation is unsure, and a real face may go on reacting.", "rev-vdW-DF2": 0.0, "r²SCAN+rVV10": 0.0, "optB88-vdW": 0.0, "RPBE": 0.0}, {"member": "MoH2Cp2", "note": "Any metal from the precursor by itself grows at this compound face's rates, though it would soon cover the face, so such growth may be false. The precursor's carbon has no sink in the model's main runs, so any that stays shuts the face, and limits the growth by assumption. A lack of deposition by the precursor alone, or a window's upper end, is therefore no sign that it's stable. In the other limit, if its carbon can also become graphite with no barrier, which may be too easy, the precursor alone still stops up to 650 °C in rev-vdW-DF2. Other residues, or fragments that don't reach bare C, can still shut the face, so that is no sign of stability either. Near or below the simulated amounts of Si*, DFT's layers rebuild the face or react, so their saturation is unsure, and a real face may go on reacting.", "rev-vdW-DF2": 0.0, "r²SCAN+rVV10": 0.0, "optB88-vdW": 0.0, "RPBE": 0.0}, {"member": "MoI4", "note": "Any metal from the precursor by itself grows at this compound face's rates, though it would soon cover the face, so such growth may be false. MoI3 leaves as fast as its vapour pressure in the model allows at 425 °C in r²SCAN+rVV10. That rate is an upper bound, and the pressure can be several powers of ten off, so any etching, onset or end of growth there is unsure. In rev-vdW-DF2 MoI4's dose is over 10,000 times its vapour pressure at 50 to 75 °C, so it would probably just condense there. The model doesn't let it, so any growth there may be false.", "rev-vdW-DF2": 0.0, "r²SCAN+rVV10": 0.0, "optB88-vdW": 0.0, "RPBE": 0.0}, {"member": "MoO2Br2", "note": "SiO leaves as fast as its vapour pressure in the model allows at 550 to 625 °C in rev-vdW-DF2; 550 to 625 °C in optB88-vdW; 450 °C in RPBE. That rate is an upper bound, and the pressure can be several powers of ten off, so any etching, onset or end of growth there is unsure. Near or below the simulated amounts of O*, DFT's layers rebuild the face or react, so their saturation is unsure, and a real face may go on reacting.", "rev-vdW-DF2": 0.0, "r²SCAN+rVV10": 0.0, "optB88-vdW": 0.0, "RPBE": 0.0}, {"member": "MoO2Cl2", "note": "SiO leaves as fast as its vapour pressure in the model allows at 550 °C in rev-vdW-DF2. That rate is an upper bound, and the pressure can be several powers of ten off, so any etching, onset or end of growth there is unsure. Near or below the simulated amounts of O*, DFT's layers rebuild the face or react, so their saturation is unsure, and a real face may go on reacting.", "rev-vdW-DF2": 0.0, "r²SCAN+rVV10": 0.0, "optB88-vdW": 0.0, "RPBE": 0.0}, {"member": "MoOCl4", "note": "SiO leaves as fast as its vapour pressure in the model allows at 550 to 650 °C in rev-vdW-DF2; 550 to 650 °C in optB88-vdW. That rate is an upper bound, and the pressure can be several powers of ten off, so any etching, onset or end of growth there is unsure. Up to 400 °C the film is etched as MoOCl3 in only some functionals (175 to 400 °C in RPBE), so that may be their error. Near or below the simulated amounts of Cl* and O*, DFT's layers rebuild the face or react, so their saturation is unsure, and a real face may go on reacting.", "rev-vdW-DF2": 0.0, "r²SCAN+rVV10": 0.0, "optB88-vdW": 0.0, "RPBE": 0.0}], "agreement": {"margin": 25.0, "all methods but RPBE": {"on_each_member's_sign": {"agree": 0, "disagree": 0, "too_close_to_tell": 15}, "on_each_pair's_order": {"agree": 0, "disagree": 0, "too_close_to_tell": 105}}, "all methods": {"on_each_member's_sign": {"agree": 0, "disagree": 0, "too_close_to_tell": 15}, "on_each_pair's_order": {"agree": 0, "disagree": 0, "too_close_to_tell": 105}}, "r²SCAN+rVV10 against rev-vdW-DF2": {"on_each_member's_sign": {"agree": 0, "disagree": 0, "too_close_to_tell": 15}, "on_each_pair's_order": {"agree": 0, "disagree": 0, "too_close_to_tell": 105}, "mean_difference": 0.0, "mean_absolute_difference_as_percent_of_the_mean_size": null, "mean_absolute_difference_in_changes_between_members_as_percent_of_their_mean_size": null}, "optB88-vdW against rev-vdW-DF2": {"on_each_member's_sign": {"agree": 0, "disagree": 0, "too_close_to_tell": 15}, "on_each_pair's_order": {"agree": 0, "disagree": 0, "too_close_to_tell": 105}, "mean_difference": 0.0, "mean_absolute_difference_as_percent_of_the_mean_size": null, "mean_absolute_difference_in_changes_between_members_as_percent_of_their_mean_size": null}, "RPBE against rev-vdW-DF2": {"on_each_member's_sign": {"agree": 0, "disagree": 0, "too_close_to_tell": 15}, "on_each_pair's_order": {"agree": 0, "disagree": 0, "too_close_to_tell": 105}, "mean_difference": 0.0, "mean_absolute_difference_as_percent_of_the_mean_size": null, "mean_absolute_difference_in_changes_between_members_as_percent_of_their_mean_size": null}}}]}